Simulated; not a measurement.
{"formula": "MgMoPoO6", "space_group": "P2_12_12", "property": "band gap", "method": {"name": "HSE06, without phonons or spin–orbit coupling, but for the values that name the coupling", "program": "dft"}, "notes": ["HSE06's band edges were sought on its k-mesh, at points where the ground state's bands lie at or near their edges, and where its own levels pointed to a narrower gap. So a place that symmetry doesn't fix is usually taken from those bands, and is only rough.", "The change that spin–orbit coupling makes to the gap is from HSE06 made self-consistent with it.", "Coordinates of k are in the reciprocal axes of the conventional cell.", "The remaining notes are on the crystal's structure and ground state.", "Nearly all the compounds of Po from which the hull is built are copies of like elements' compounds, so a missing competing phase is likelier than usual."], "structure": {"cell": {"a": 5.075, "b": 5.342, "c": 8.668}, "sites": [["Mg", "2a", 0, 0, 0.0293], ["Mo", "2b", 0, 0.5, 0.6907], ["Po", "2b", 0, 0.5, 0.2623], ["O", "4c", 0.1459, 0.2865, 0.568], ["O", "4c", 0.2333, 0.6791, 0.1103], ["O", "4c", 0.2358, 0.1664, 0.2082]], "relaxed_in": "r²SCAN+rVV10", "starting_structure": "a guess, made by putting other elements into another crystal's structure, with its cell estimated from like compounds, by learned potentials and a fit to DFT's volumes"}, "values": {"band_gap_eV": 4.17, "gap_type": "indirect", "valence_top_at": "near k = (0.01, 0.19, 0.5)", "conduction_bottom_at": "zone-boundary point k = (0.5, 0, 0.5)", "least_direct_gap_eV": 4.31, "least_direct_gap_at": "near k = (0.42, 0.03, 0.5)", "band_gap_with_spin_orbit_eV": 4.04, "least_direct_gap_with_spin_orbit_eV": 4.14}, "ground_state": {"method": "r²SCAN+rVV10", "program": "dft", "energy_above_hull_meV_per_atom": 36, "band_gap_eV": 3.22, "band_gap_with_spin_orbit_eV": 3.12, "magnetic_order": "none"}, "notes_on_the_results": {"on_the_method": {"known_error": "In our tests on 35 oxides of early transition metals to which it gave over 4 eV, HSE06's gap was always wider than the measured one, mostly an edge of absorption, by 1.0 eV on average."}}, "run_times": {"this_property": ["HSE06 single point with band energies, 2 runs (18 atoms): 12 s (18 k-points, bands at 2 k-points) and 16 s (24 k-points, bands at 8 k-points) on 16 vCPUs (AMD EPYC).", "HSE06+SOC single point with band energies (18 atoms, 18 k-points, bands at 2 k-points): 4.6 min on 16 vCPUs (Intel Xeon).", "Together these used 81 vCPU-minutes."]}}